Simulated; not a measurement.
{"formula": "YAg3Al2", "space_group": "Cmcm", "property": "orbital make-up of the electronic states", "method": {"name": "r²SCAN, with Löwdin's projections of the states", "program": "our DFT code", "known_error": "In our tests on 61 crystals, our DFT code and VASP agreed within 0.05 eV on a centre and 1 point on a share nine times in ten, but another choice of orbitals often changes a share by 10 to 60% of itself, and typically moves a centre by 0.1 eV, or by 0.3 for an early metal's d and 0.7 for a metal's p."}, "notes": ["Our DFT code projects the states on free atoms' orbitals, made orthogonal by Löwdin's method, and our own script averages over energy, so counts and shares are approximate.", "A shell's centre is the mean energy of the middle 80% of its filled states, over all its element's atoms, and its marks are the means around their 10% and 90% points. Its count includes its share of the bonds, so a formally empty shell has one too.", "Energies are from the Fermi level, and states are counted down to −12 eV, or −17 for Y 4d and Al 3p. A shell may have gaps between its marks, so its centre is a mean and needn't be a level. Weight in a distant band can pull a mark far out, and the centre too.", "Densities of states are of both spins, and are converged to about 5%, except beside narrow peaks and in dips. Those at the Fermi level are averaged over about 0.1 eV, so beside a steep edge they take in its tail.", "The rest of the states lies in shells that aren't named, such as most elements' outer s, or in no orbital, as between the atoms. Most metals' empty p shells aren't projected on, so their neighbours' counts and shares take in part of that weight.", "The d shell of Y is wide enough to take in part of the neighbours' states, so its weight in the filled states and at the Fermi level can be too high."], "caution": "The crystal's structure or ground state is in some doubt; see the notes after the results.", "structure": {"cell": {"a": 9.877, "b": 8.474, "c": 5.55}, "sites": [["Y", "4c", 0, 0.1528, 0.25], ["Ag", "4c", 0, 0.5152, 0.25], ["Ag", "8g", 0.1623, 0.779, 0.25], ["Al", "8e", 0.2727, 0, 0]], "relaxed_in": "r²SCAN", "starting_structure": "a guess, made by putting other elements into a known structure and scaling its cell"}, "values": {"filled_shells": {"Y 4d": {"electrons_per_atom": 2.0, "centre_eV": -2.04, "lower_mark_eV": -6.0, "upper_mark_eV": -0.2}, "Ag 4d": {"electrons_per_atom": 9.7, "centre_eV": -5.53, "lower_mark_eV": -6.6, "upper_mark_eV": -4.5}, "Al 3p": {"electrons_per_atom": 2.7, "centre_eV": -3.21, "lower_mark_eV": -6.9, "upper_mark_eV": -0.5}}, "states_at_the_fermi_level_per_eV_per_atom": 0.49, "mean_states_per_eV_per_atom_in_ranges_from_the_fermi_level": {"−1.5 to 0 eV": 0.41, "−0.3 to 0 eV": 0.45, "0 to 0.3 eV": 0.45, "0 to 1.5 eV": 0.35}, "shares_at_the_fermi_level_percent": {"Y 4d": 40, "Al 3p": 31, "Ag 4d": 8, "the rest": 21}, "states_at_the_fermi_level_per_eV_per_atom_of_its_element": {"Y 4d": 1.16, "Ag 4d": 0.08, "Al 3p": 0.46}}, "ground_state": {"method": "r²SCAN", "program": "our DFT code", "energy_above_hull_meV_per_atom": 105, "magnetic_order": "none"}, "notes_on_the_results": {"notes": ["Within 1.5 eV of the Fermi level the density of states, per eV and atom and averaged over about 0.1 eV, is highest (0.50) at +0.05 eV. It stays above half of that from −2.53 to +1.38 eV, which reaches beyond those 1.5 eV. Within 1.5 eV of the Fermi level it is lowest (0.21) at +1.45 eV.", "The remaining notes are on the crystal's structure and ground state.", "Another structure of this formula, one built by analogy with a form of CeAg₃Al₂, in space group Cmmm, lies 89 meV per atom below the crystal."]}, "run_times": {"this_property": ["Our DFT code, r²SCAN single point with density of states (12 atoms, 252 k-points, 1,200-point k-mesh for the density of states): 46 s on 16 vCPUs (Intel Xeon)."]}}